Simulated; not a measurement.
{"property": "nucleation of a metal on a surface: a small cluster, flat against heaped", "metal": "Ag", "atoms": 4, "substrate": "TiN(111), with a full layer of NH in the places of the next N", "series": ["Ag clusters on TiN(111), with a full layer of NH in the places of the next N, by the number of atoms", "Clusters of 4 atoms on TiN(111), with a full layer of NH in the places of the next N, by the metal", "Clusters of 4 Ag atoms, by the substrate"], "slab": "The slab was cut from the bulk crystal, with 7 atomic layers, of which 4 are Ti. The lowest 3 are held at the bulk's places. A held layer of O covers its back. Its cell has 120 atoms. The full, ordered layer is an idealised ending.", "method": "Plane-wave PAW DFT, with a dipole correction, a 3×3 k-mesh and 0.15 eV of Gaussian smearing, from which the energies are extrapolated to none. r²SCAN+rVV10 (cutoff 570 eV) chose the structures. RPBE (510 eV) and PBEsol (510 eV) relaxed those again wherever they give a value, with no wider search. All are on r²SCAN+rVV10's lattice. In the DFT code each final energy had a search for lower electronic states with collinear spins, which doesn't try every magnetic order. There is no spin–orbit, zero-point or thermal term, and no vibrations were calculated. The free atom is in each method's lowest state, which needn't be the real atom's.", "search": "The learned potentials PET-MAD-S v1.6.0 and PET-OMat-S v1.0.0 (with D3) and a third one relaxed 450 random, grown and altered starts, and any that split or came within 4.3 Å of its periodic image was dropped. r²SCAN+rVV10 at 450 eV on a 2×2 k-mesh shifted off Γ began to relax 17 of their low structures, and went on with 9, of which 5 had the full settings. A potential also chose some of the relaxations' steps, but every structure here ends on DFT's own forces (at most 0.06 eV/Å, or 0.08 in the other relaxed methods).", "definitions": "A cluster is heaped if an atom sits on top of others, or stands over 1.2 Å above one and clearly further from the slab, so an upright one counts. Any other is called flat, and can be tilted, puckered or even three-dimensional. Either may be a saddle. One under which a bond of the slab has parted counts apart, as reacted. Reactions, alloying and defects weren't searched for. But for their difference, the energies are of the lower of flat and heaped, and a positive binding is a gain.", "known_errors": "This method missed our own marks against measurements. In r²SCAN+rVV10, dimers' binding on metals had a median error of 47% (0.09 eV; always guessing the measured median gives 34%), too strong in 6 of 14, with the right sign in 10 of 11 changes over 0.1 eV. Lone atoms' binding, nearly all on metals, had a median error of 26% (0.53 eV; always guessing the measured median gives 15%), too strong in 21 of 26, with the right sign in 48 of 62 changes over 0.1 eV. Whether the flat cluster of six is the lower gave the observed wetting in 50 of 59 pairs, and wrongly said 'wets' in 9 and 'does not wet' in 0, while guessing that metals alone are wetted gets 50. No nitride, silica or passivated face was among these. A search of twice the effort from another seed, on 25 random pairs of this sort, ended over 0.1 eV lower for 8 of 129 structures and as much higher for 1 (by at most 1.2 eV, or 11% of that one's binding against free atoms). It found 6 forms that the first hadn't, and missed 3. With a denser mesh (and a metal one layer thicker) or a wider sheet, the binding per atom of 12 clusters of four against free atoms moved by at most 0.09 eV (2%). Heaped less flat moved by at most 0.11 eV (10% of its mean size), but for one case whose new search missed the lowest heap, by 2.0 eV.", "doubts": ["Some of these results are doubtful; see the notes after them."], "energies_eV": {"heaped less flat, for the whole cluster (positive if flat is lower)": {"r²SCAN+rVV10": -0.25, "RPBE": -0.06, "PBEsol": -0.37}, "binding per atom, against lone adatoms": {"r²SCAN+rVV10": 0.98, "RPBE": 0.71, "PBEsol": 0.92}, "binding of the last atom, against a lone adatom": {"r²SCAN+rVV10": 1.31, "RPBE": 0.99, "PBEsol": 1.17}, "energy per atom over the bulk metal": {"r²SCAN+rVV10": 1.52, "RPBE": 0.97, "PBEsol": 1.45}, "binding per atom, against free atoms": {"r²SCAN+rVV10": 1.65, "RPBE": 1.04, "PBEsol": 1.63}, "binding against two clusters, of 2 and 2 atoms": {"r²SCAN+rVV10": 1.07, "RPBE": 0.83, "PBEsol": 1.01}}, "agreement_on_the_sign": {"heaped less flat, for the whole cluster (positive if flat is lower)": "all 3 methods agree", "binding per atom, against lone adatoms": "all 3 methods agree"}, "structures_in_r²SCAN+rVV10": {"surface_cell_ang": [[10.35, 0.0], [-5.17, 8.96]], "flat": {"shape": "planar", "raised_atoms": 0, "distances_between_neighbours_ang": [2.65, 2.7, 2.7, 2.7, 2.71], "each_atom's_nearest_in_the_slab_ang": ["H 2.60, H 2.62, H 2.73", "H 2.50, H 2.74, H 2.75", "H 2.55, H 2.57, H 2.66", "H 2.57, H 2.59, H 2.80"], "heights_over_the_clean_slab's_highest_atom_but_H_ang": [3.02, 3.08, 2.93, 3.07], "largest_move_of_a_slab_atom_but_H_ang": 0.03, "bader_charge_e": -0.15, "atoms'_Hirshfeld_moments_muB": [0.1, 0.0, 0.1, 0.0], "moment_of_the_cell_muB": 0.3, "work_function_eV": 3.9, "binding_within_the_cluster_lifted_off_and_frozen_eV": 5.02, "binding_of_that_frozen_cluster_to_the_slab_eV": 1.35, "distance_to_its_periodic_image_ang": 5.6, "atoms_from_its_middle_ang": ["Ag 1.15 0.66 -0.01", "Ag -1.17 2.04 0.06", "Ag -1.15 -0.66 -0.09", "Ag 1.17 -2.04 0.04"], "nearest_slab_atoms_ang": ["H -0.47 0.85 -2.03", "H -0.39 -2.21 -2.00", "H 2.10 -0.76 -2.00", "H -3.02 -0.67 -1.99", "H 2.09 2.27 -2.00", "H -0.43 3.69 -2.00", "H -2.98 2.23 -2.00", "H 2.13 -3.69 -2.00", "N -0.44 0.77 -3.05", "N -0.44 -2.22 -3.03"]}, "heaped": {"shape": "planar", "raised_atoms": 2, "distances_between_neighbours_ang": [2.59, 2.59, 2.68, 2.71], "each_atom's_nearest_in_the_slab_ang": ["H 4.02", "H 2.75, H 2.85", "H 2.29, H 2.33, N 2.39, H 2.43, N 2.51, N 2.75", "H 2.51, H 2.58, H 2.63"], "heights_over_the_clean_slab's_highest_atom_but_H_ang": [4.44, 3.36, 1.87, 3.0], "largest_move_of_a_slab_atom_but_H_ang": 0.06, "bader_charge_e": -0.02, "atoms'_Hirshfeld_moments_muB": [0.0, 0.0, 0.0, 0.0], "moment_of_the_cell_muB": 0.0, "work_function_eV": 3.67, "binding_within_the_cluster_lifted_off_and_frozen_eV": 4.73, "binding_of_that_frozen_cluster_to_the_slab_eV": 1.88, "distance_to_its_periodic_image_ang": 6.0, "atoms_from_its_middle_ang": ["Ag -1.47 1.24 1.27", "Ag 0.37 -0.39 0.19", "Ag -1.17 1.26 -1.30", "Ag 2.28 -2.10 -0.17"], "nearest_slab_atoms_ang": ["H -2.46 2.90 -2.25", "H 0.92 0.80 -2.22", "N -2.12 2.48 -3.12", "H -2.21 -0.77 -2.16", "H 3.03 -3.45 -2.15", "N 0.51 0.96 -3.14", "H 2.99 -0.62 -2.15", "H 0.57 -1.99 -2.16", "N -2.12 -0.55 -3.15", "Ti -1.25 0.97 -4.18", "H 0.46 3.94 -2.16"]}}, "lone_adatom": {"binding_against_the_free_atom_eV": {"r²SCAN+rVV10": 0.68, "RPBE": 0.33, "PBEsol": 0.71}, "in_r²SCAN+rVV10": {"each_atom's_nearest_in_the_slab_ang": ["H 2.35, H 2.35, H 2.37"], "heights_over_the_clean_slab's_highest_atom_but_H_ang": [2.8], "largest_move_of_a_slab_atom_but_H_ang": 0.04, "bader_charge_e": -0.28, "atoms'_Hirshfeld_moments_muB": [0.0], "moment_of_the_cell_muB": 0.0, "work_function_eV": 3.9}}, "free_atom's_unpaired_electrons": {"r²SCAN+rVV10": 1.0, "RPBE": 1.0, "PBEsol": 1.0}, "bulk_metal_cohesive_energy_eV": {"r²SCAN+rVV10": 3.17, "RPBE": 2.02, "PBEsol": 3.09}, "clean_slab_in_r²SCAN+rVV10": {"work_function_eV": 2.51}, "other_runs": "Those of the lone adatom, the clean slab and the other references are in this pair's record of two atoms, and each smaller cluster's in its own.", "notes_on_the_results": {"doubts": ["The lone adatom is only metastable. A separate search found one that stretches or opens a bond of the surface, and is more strongly bound by 0.70 eV in r²SCAN+rVV10 (51% of its binding) and 0.22 eV in RPBE (40% of its binding).", "With 4 Ag a learned potential gave a lower structure that came too near its periodic image, such as an endless chain, so a larger cell may hold a lower and longer shape."]}, "run_times": ["relaxations with a learned potential, and not DFT, 5 runs (124 atoms): 1 to 15 s each on one shared H100.", "search for a cluster's structures on the learned potential PET-MAD-S v1.6.0 (124 atoms): 764 s on 8 vCPUs (AMD EPYC).", "search for a cluster's structures on the learned potential PET-OMat-S v1.0.0 (124 atoms): 529 s on 8 vCPUs (AMD EPYC).", "r²SCAN+rVV10 points of a first look at a cluster, in the DFT code, 5 runs (124 atoms): 117 to 173 s each on 8 vCPUs (AMD EPYC 9755).", "r²SCAN+rVV10 points of a first look at a cluster (first steps chosen on PET-MAD-S v1.6.0, corrected to them), in the DFT code, 4 runs (124 atoms): 147 to 223 s each on 8 vCPUs (AMD EPYC 9755).", "r²SCAN+rVV10 points of a first look at a cluster (first steps chosen on PET-OMat-S v1.0.0, corrected to them), in the DFT code, 8 runs (124 atoms): 135 to 204 s each on 8 vCPUs (AMD EPYC 9755, Intel Xeon).", "r²SCAN+rVV10 points that relax a cluster (first steps chosen on PET-OMat-S v1.0.0, corrected to them), in the DFT code, 2 runs (124 atoms): 143 to 206 s each on 8 vCPUs (AMD EPYC 9755).", "r²SCAN+rVV10 points that relax a cluster, with the search for lower states, in the DFT code, 2 runs (124 atoms): 1,130 to 1,189 s each on 32 vCPUs (AMD EPYC, AMD EPYC 9755).", "r²SCAN+rVV10 points that relax a cluster, with the search for lower states (first steps chosen on PET-OMat-S v1.0.0, corrected to them), in the DFT code, 2 runs (124 atoms): 1,289 to 2,114 s each on 32 vCPUs (AMD EPYC, AMD EPYC 9755).", "r²SCAN+rVV10 points that relax a cluster, with the search for lower states (first steps chosen on PET-MAD-S v1.6.0, corrected to them), in the DFT code (124 atoms): 960 s on 32 vCPUs (AMD EPYC 9755).", "RPBE points that relax a cluster, with the search for lower states, in the DFT code, 2 runs (124 atoms): 344 to 666 s each on 32 vCPUs (AMD EPYC 9755, Intel Xeon).", "PBEsol points that relax a cluster, with the search for lower states, in the DFT code, 2 runs (124 atoms): 431 to 510 s each on 32 vCPUs (AMD EPYC 9755).", "r²SCAN+rVV10 single points of a cluster lifted off its slab, with the search for lower states, in the DFT code, 2 runs (4 atoms): 62 to 86 s each on 8 vCPUs (AMD EPYC 9755)."]}